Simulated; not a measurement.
{"formula": "Sr3Ca2Si2N6", "space_group": "C2/c", "property": "band gap", "method": {"name": "HSE06, without phonons or spin–orbit coupling, but for the values that name the coupling", "program": "dft", "known_error": "In our tests on 150 semiconductors to which it gave 1 to 4 eV, HSE06 missed the measured gap by 0.3 eV on average, and was up to about 1 eV too narrow in ionic ones."}, "notes": ["Coordinates of k are in the reciprocal axes of the conventional cell."], "values": {"band_gap_eV": 2.86, "gap_type": "indirect", "valence_top_at": "zone-boundary point k = (1, 0, 0)", "conduction_bottom_at": "Γ", "least_direct_gap_eV": 3.03, "least_direct_gap_at": "Γ", "band_gap_with_spin_orbit_eV": 2.86}, "structure": {"cell": {"a": 9.923, "b": 6.396, "c": 13.016, "beta": 101.28}, "sites": [["Sr", "4e", 0, 0.1101, 0.25], ["Sr", "8f", 0.0607, 0.2371, 0.9959], ["Ca", "8f", 0.1535, 0.4229, 0.7166], ["Si", "8f", 0.2219, 0.3626, 0.4228], ["N", "8f", 0.0602, 0.4558, 0.371], ["N", "8f", 0.1579, 0.0662, 0.6516], ["N", "8f", 0.2196, 0.0802, 0.4404]], "relaxed_in": "r²SCAN", "starting_structure": "a guess, made by putting other elements into another crystal's structure, and relaxing or resizing it with learned potentials"}, "ground_state": {"method": "r²SCAN", "program": "dft", "energy_above_hull_meV_per_atom": 0, "band_gap_eV": 2.21, "magnetic_order": "none"}, "notes_on_the_results": {"notes": ["Spin–orbit coupling doesn't change the gap in r²SCAN on this structure, and so is taken not to change HSE06's."]}, "run_times": {"this_property": ["HSE06 single point with band energies (26 atoms, 30 k-points, bands at 4 k-points): 36 s on 16 vCPUs (AMD EPYC).", "r²SCAN+SOC single point with band energies (26 atoms, 30 k-points, with a search for the band edges over many further k-points): 78 s on 16 vCPUs (AMD EPYC).", "Together these used 30 vCPU-minutes.", "Of these, the runs added for a study of the band edges with spin–orbit coupling (methods run: r²SCAN+SOC) used 21 vCPU-minutes.", "A calculation may also rest on runs that weren't added for it."]}}